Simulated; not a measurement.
{"series": "Wet etching by two HF, with 3 further water molecules: M(OH)₃–OM(OH)₃", "what_changes": "the element M", "about": "These values are gathered from the members' own records, and the series may have further members that aren't given here. A pair of members is compared in the methods that have both. The methods disagree on it if two put it in opposite orders, each by more than any stated margin, and it's otherwise too close to tell if one is within that margin. Signs are counted likewise. A percentage is null where the mean size is within the margin. Agreement between methods doesn't show that they're right.", "quantities": [{"quantity": "the free-energy barrier at 25 °C, in kJ/mol, as the largest rise from the separate reactants, their complex or an intermediate", "methods_and_checks": ["Each cluster is a free molecule, whose name gives the bond that breaks after a dash, or as atoms 1 and 2 of its SMILES, and one step's rate isn't a film's etch rate. The functionals' values are def2-TZVPD single points by PySCF 2.15.1, in SMD water unless another continuum is named, on B3LYP-D4's structures, which a learned potential proposed, and with B3LYP-D4's vibrations. Any CCSD(T) is Psi4 1.11's DLPNO, with MP2's correction to the basis limit and ωB97M-V's solvation. The separate reactants are the cluster alone, and the etchant with its waters, each at 1 mol/L but for water, which is pure. Every method's barrier is along the path whose top is the lowest found by ωB97M-V, though it may start from a minimum beside that path, and every method's highest free energy is on that same path, which needn't be the lowest by the other methods. These calculations missed their check against measurements. ωB97M-V's barriers are 13 kJ/mol (17%) off on average for molecules in water, and order 49 of 53 clearly different pairs rightly, but its differences are about as far off as the measured ones are large. Against films' etch rates it's 27 kJ/mol (30%) off for Si, Ge and their compounds, and 44 (54%) too low for metals' oxides. It orders only 24 of 35 clear pairs of films rightly, and wrongly makes nitride faster than silica in dilute HF, and Ge slower than Si in H₂O₂.", "The etchant's parts start together, and the cost of bringing them together from a dilute bath is left out.", {"for": ["Sn(OH)₃–OSn(OH)₃", "Ti(OH)₃–OTi(OH)₃", "Zr(OH)₃–OZr(OH)₃", "Hf(OH)₃–OHf(OH)₃"], "about": "A metal starts with at most four neighbours here, fewer than it has in many solids, and so may react far more easily than its film. Its levels include its uptake of water, which is taken to be fast, so they aren't like for like with a nonmetal's. It can take up only the case's own few waters, which it shares with any second metal, so it may still have too few."}], "members": [{"member": "Si(OH)₃–OSi(OH)₃", "note": "Associative. Its zero leaves out the coming together of HF and HF from a dilute bath, whose free energy is +4 kJ/mol by ωB97M-V at 1 mol/L, from three waters round each.", "ωB97M-V": 50.6, "PBE0-D3(BJ)": 50.2, "r²SCAN-D4": 42.7, "LC-ωPBE-D3(BJ)": 56.2, "ωB97M-V in C-PCM": 57.0}, {"member": "Ge(OH)₃–OGe(OH)₃", "note": "Associative. Its zero leaves out the coming together of HF and HF from a dilute bath, whose free energy is +4 kJ/mol by ωB97M-V at 1 mol/L, from three waters round each.", "ωB97M-V": 35.3, "PBE0-D3(BJ)": 35.2, "r²SCAN-D4": 20.5, "LC-ωPBE-D3(BJ)": 39.8, "ωB97M-V in C-PCM": 49.8}, {"member": "Sn(OH)₃–OSn(OH)₃", "note": "Binding first. Its zero leaves out the coming together of HF and HF from a dilute bath, whose free energy is +4 kJ/mol by ωB97M-V at 1 mol/L, from three waters round each.", "ωB97M-V": 63.5, "PBE0-D3(BJ)": 63.7, "r²SCAN-D4": 67.0, "LC-ωPBE-D3(BJ)": 69.1, "ωB97M-V in C-PCM": 74.7}, {"member": "Ti(OH)₃–OTi(OH)₃", "note": "Binding first. Its zero leaves out the coming together of HF and HF from a dilute bath, whose free energy is +4 kJ/mol by ωB97M-V at 1 mol/L, from three waters round each.", "ωB97M-V": 46.4, "r²SCAN-D4": 54.1, "LC-ωPBE-D3(BJ)": 37.5, "ωB97M-V in C-PCM": 59.1}, {"member": "Zr(OH)₃–OZr(OH)₃", "note": "Binding first. Its zero leaves out the coming together of HF and HF from a dilute bath, whose free energy is +4 kJ/mol by ωB97M-V at 1 mol/L, from three waters round each. Its record lists a doubt.", "ωB97M-V": 56.4, "PBE0-D3(BJ)": 48.1, "r²SCAN-D4": 45.8, "LC-ωPBE-D3(BJ)": 51.8, "ωB97M-V in C-PCM": 66.5}, {"member": "Hf(OH)₃–OHf(OH)₃", "note": "Binding first. Its zero leaves out the coming together of HF and HF from a dilute bath, whose free energy is +4 kJ/mol by ωB97M-V at 1 mol/L, from three waters round each.", "ωB97M-V": 60.6, "PBE0-D3(BJ)": 53.7, "r²SCAN-D4": 53.5, "LC-ωPBE-D3(BJ)": 60.9, "ωB97M-V in C-PCM": 76.7}]}, {"quantity": "the path's highest free energy above the separate reactants at 25 °C, in kJ/mol", "methods_and_checks": ["Each cluster is a free molecule, whose name gives the bond that breaks after a dash, or as atoms 1 and 2 of its SMILES, and one step's rate isn't a film's etch rate. The functionals' values are def2-TZVPD single points by PySCF 2.15.1, in SMD water unless another continuum is named, on B3LYP-D4's structures, which a learned potential proposed, and with B3LYP-D4's vibrations. Any CCSD(T) is Psi4 1.11's DLPNO, with MP2's correction to the basis limit and ωB97M-V's solvation. The separate reactants are the cluster alone, and the etchant with its waters, each at 1 mol/L but for water, which is pure. Every method's barrier is along the path whose top is the lowest found by ωB97M-V, though it may start from a minimum beside that path, and every method's highest free energy is on that same path, which needn't be the lowest by the other methods. These calculations missed their check against measurements. ωB97M-V's barriers are 13 kJ/mol (17%) off on average for molecules in water, and order 49 of 53 clearly different pairs rightly, but its differences are about as far off as the measured ones are large. Against films' etch rates it's 27 kJ/mol (30%) off for Si, Ge and their compounds, and 44 (54%) too low for metals' oxides. It orders only 24 of 35 clear pairs of films rightly, and wrongly makes nitride faster than silica in dilute HF, and Ge slower than Si in H₂O₂.", "The etchant's parts start together, and the cost of bringing them together from a dilute bath is left out.", {"for": ["Sn(OH)₃–OSn(OH)₃", "Ti(OH)₃–OTi(OH)₃", "Zr(OH)₃–OZr(OH)₃", "Hf(OH)₃–OHf(OH)₃"], "about": "A metal starts with at most four neighbours here, fewer than it has in many solids, and so may react far more easily than its film. Its levels include its uptake of water, which is taken to be fast, so they aren't like for like with a nonmetal's. It can take up only the case's own few waters, which it shares with any second metal, so it may still have too few."}], "members": [{"member": "Si(OH)₃–OSi(OH)₃", "ωB97M-V": 50.6, "PBE0-D3(BJ)": 50.2, "r²SCAN-D4": 42.7, "LC-ωPBE-D3(BJ)": 56.2, "ωB97M-V in C-PCM": 57.0}, {"member": "Ge(OH)₃–OGe(OH)₃", "ωB97M-V": 35.3, "PBE0-D3(BJ)": 35.2, "r²SCAN-D4": 20.5, "LC-ωPBE-D3(BJ)": 39.8, "ωB97M-V in C-PCM": 49.8}, {"member": "Sn(OH)₃–OSn(OH)₃", "ωB97M-V": -71.4, "PBE0-D3(BJ)": -54.2, "r²SCAN-D4": -81.0, "LC-ωPBE-D3(BJ)": -67.5, "ωB97M-V in C-PCM": -75.9}, {"member": "Ti(OH)₃–OTi(OH)₃", "ωB97M-V": -8.2, "PBE0-D3(BJ)": 9.7, "r²SCAN-D4": -9.5, "LC-ωPBE-D3(BJ)": 2.6, "ωB97M-V in C-PCM": -10.3}, {"member": "Zr(OH)₃–OZr(OH)₃", "ωB97M-V": -66.6, "PBE0-D3(BJ)": -46.6, "r²SCAN-D4": -67.7, "LC-ωPBE-D3(BJ)": -64.2, "ωB97M-V in C-PCM": -100.5}, {"member": "Hf(OH)₃–OHf(OH)₃", "ωB97M-V": -96.3, "PBE0-D3(BJ)": -68.3, "r²SCAN-D4": -90.1, "LC-ωPBE-D3(BJ)": -90.6, "ωB97M-V in C-PCM": -118.6}], "agreement": {"margin": 4.0, "all methods": {"on_each_member's_sign": {"agree": 5, "disagree": 1}, "on_each_pair's_order": {"agree": 14, "disagree": 1}}, "PBE0-D3(BJ) against ωB97M-V": {"on_each_member's_sign": {"agree": 5, "disagree": 1}, "on_each_pair's_order": {"agree": 15, "disagree": 0}, "mean_difference": 13.8, "mean_absolute_difference_as_percent_of_the_mean_size": 25.5, "mean_absolute_difference_in_changes_between_members_as_percent_of_their_mean_size": 18.2}, "r²SCAN-D4 against ωB97M-V": {"on_each_member's_sign": {"agree": 6, "disagree": 0}, "on_each_pair's_order": {"agree": 15, "disagree": 0}, "mean_difference": -4.75, "mean_absolute_difference_as_percent_of_the_mean_size": 12.5, "mean_absolute_difference_in_changes_between_members_as_percent_of_their_mean_size": 12.3}, "LC-ωPBE-D3(BJ) against ωB97M-V": {"on_each_member's_sign": {"agree": 5, "disagree": 0, "too_close_to_tell": 1}, "on_each_pair's_order": {"agree": 14, "disagree": 0, "too_close_to_tell": 1}, "mean_difference": 5.48, "mean_absolute_difference_as_percent_of_the_mean_size": 10.0, "mean_absolute_difference_in_changes_between_members_as_percent_of_their_mean_size": 4.4}, "ωB97M-V in C-PCM against ωB97M-V": {"on_each_member's_sign": {"agree": 6, "disagree": 0}, "on_each_pair's_order": {"agree": 14, "disagree": 1}, "mean_difference": -6.98, "mean_absolute_difference_as_percent_of_the_mean_size": 25.5, "mean_absolute_difference_in_changes_between_members_as_percent_of_their_mean_size": 29.7}}}]}